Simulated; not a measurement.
{"material": "P6₃/mmc Ti₃Al(10-10) on C2/c SrSiO₃(11-1)", "family": "metals on semiconductors and insulators", "design": {"substrate": "SrSiO3", "film": "Ti3Al", "fit": 1}, "method": "One abrupt interface between two stoichiometric slabs in vacuum, at 0 K, with the film strained to the substrate. Indices are on the axes of each space group's standard setting. Each crystal was relaxed beforehand in r²SCAN+rVV10 in VASP. The learned potential PET-MAD ranked its faces and endings, and with D3 chose the arrangement, and but for magnetic metals and some other magnets set the film's thinning and inner displacements and each slab's far face, which DFT holds as they are. r²SCAN+rVV10 in our DFT code (PAW, 480 eV, dipole correction) relaxed up to 6 Å on each side of the interface, and the same atoms of each slab alone, for up to three pairs of endings. The values are those of the pair with the highest work of separation less the cost of its two cuts, which is the potential's less what the bare slabs gain in DFT. Band edges are those of the unstrained bulk crystals in HSE06, plus any spin–orbit shift from r²SCAN in VASP, lined up by the atoms' potentials in each slab's middle, and followed to the interface along any field there.", "check_against_measurements": {"summary": "The barriers were compared with published measurements on 249 pairs, whatever face was measured and with a pair's two barriers related by its measured gap, and were 0.45 eV off for electrons and 0.53 for holes (root mean square), with the largest misses on wide gaps. Their differences between two substrates under one metal beat predicting none, though for electrons only narrowly without the gaps of over 5 eV, but those between two metals on one substrate didn't: they were 0.44 eV off against 0.38, though 70% of those measured at 0.2 eV or more had the right sign. The works were compared with those of 62 pairs, mostly from liquid drops on ceramics or glass and then raised by 28% (the median by which the solid metals' calculated surface energies exceed their liquids' measured surface tensions), and were 0.76 J/m² too high on average, most of all on nitrides, SiC and diamond, and their differences were worse than predicting none (1.04 against 0.54 J/m²). The dipole is unchecked. Where two metals' barriers were calculated to differ by 0.65 eV or more, the measured difference was typically a third of that, so a ranking of metals is the calculation's, and may not hold in real contacts. The 25 electron barriers that were calculated at 0.6 eV or less, with 1.5 eV or more for holes, were 0.5 eV too low on average. About a fifth of the library was added after this comparison: most of its magnets, ordered alloys and semimetals, every crystal of over 24 atoms, and those with Pr, Nd or a noble gas. Eleven electron barriers with those metals, seven of them Cr's, were then 0.77 eV off, or 0.43 without Cr on BN, which was 2.2 eV too low. Three more were stopped unfinished.", "properties": {"electron barrier": {"bar": "missed, with an error in a change of substrate of 0.63 eV, against a bar of 0.40 and 1.31 for predicting no change", "least_change_taken_as_resolved": "0.65 eV"}, "hole barrier": {"bar": "missed, with an error in a change of substrate of 0.80 eV, against a bar of 0.40 and 1.71 for predicting no change", "least_change_taken_as_resolved": "0.8 eV"}}, "failed": {"a barrier's change between two metals on one substrate": "an error of 0.44 eV, against a bar of 0.40 and 0.38 for predicting no change", "work of separation": "an error in a change of 1.04 J/m², against a bar of 0.45 and 0.54 for predicting no change"}}, "known_limit": "Against measurements of liquid metals on crystals with a gap, this method's works of separation did worse than predicting no change. They are those of ideal, clean faces, and can be many times the measured ones, above all on diamond, SiC and nitrides.", "warnings": ["Only those faces of SrSiO₃ that have small cells were tried, so it may have one of lower energy.", "Nothing tests how far the two crystals would react in time, or whether this interface could be grown. Other faces, endings or oxygen contents can give very different values."], "caution": "Some of these results are doubtful; see the notes after them.", "substrate": {"formula": "SrSiO3", "space_group": "C2/c", "lattice_lengths_A": [12.29, 7.119, 10.878], "face": "(11-1)", "cells_in_the_ending": 1, "outer_planes_before_relaxing": "O, SiO₂ at 1.2 Å, Sr₂ at 1.6 Å, O₂ at 2.0 Å (the cut goes through a plane of SrSiO₃, and leaves it partly filled, with SrSiO₂)", "on_the_relaxed_bare_face": "each element's outermost atom lies at a depth of 0.0 Å for O, 0.9 Å for Si and 1.5 Å for Sr", "hse06_gap_eV": 6.46, "r2scan_rvv10_gap_without_spin_orbit_coupling_eV": 5.24, "spin_orbit_coupling_included": true, "bare_ionisation_energy_eV": 8.0, "bare_electron_affinity_eV": 1.54}, "film": {"formula": "Ti3Al", "space_group": "P6_3/mmc", "lattice_lengths_A": [5.74, 5.74, 4.624], "face": "(10-10)", "cells_in_the_ending": 1, "outer_planes_before_relaxing": "Ti₂, TiAl at 0.8 Å, TiAl at 2.5 Å", "on_the_relaxed_bare_face": "each element's outermost atom lies at a depth of 0.0 Å for Ti and 0.7 Å for Al", "note": "The lattice lengths are the unstrained crystal's, and the bare levels the strained film's.", "bare_work_function_eV": 3.48}, "fit": "6 cells of Ti₃Al(10-10) on 2 of SrSiO₃(11-1), with [1-210] along [112], in 155.4 Å² and 384 atoms; the film is strained by +2.4% and −4.7% in the plane and +1.8% along its normal", "values": {"electron_barrier_eV": 1.4, "hole_barrier_eV": 5.05, "work_of_separation_J_per_m2": 1.29, "shortest_distance_across_A": 1.88, "interface_dipole_eV": 0.53}, "standard_errors": {}, "definitions": {"electron_barrier_eV": "The substrate's conduction edge less the Fermi level.", "hole_barrier_eV": "The Fermi level less the substrate's valence edge.", "work_of_separation_J_per_m2": "The energy to part the interface into two relaxed slabs, with the film still strained.", "shortest_distance_across_A": "The shortest distance between an atom of the substrate and one of the film.", "interface_dipole_eV": "How far joining raises the film's levels against the substrate's, from where a common vacuum level puts them."}, "search": ["the learned potential PET-MAD, with D3's dispersion, relaxed 32 placings of 2 pairs of endings, and has a work of separation of 1.47 J/m² for this one", "SrSiO₃ ends, before relaxing and in one cell of its face, in O, SiO₂ at 1.2 Å, Sr₂ at 1.6 Å, O₂ at 2.0 Å (the cut goes through a plane of SrSiO₃, and leaves it partly filled, with SrSiO₂)", "Ti₃Al ends, before relaxing and in one cell of its face, in Ti₂, TiAl at 0.8 Å, TiAl at 2.5 Å"], "other_endings": ["in the same DFT with Ti₃Al ending in TiAl, Ti₂ at 0.8 Å, Ti₂ at 2.5 Å, which ranks 0.14 J/m² behind: electron barrier 1.31 eV, hole barrier 5.15 eV, dipole +1.27 eV and work of separation 1.03 J/m², with a bare work function of 4.12 eV for Ti₃Al and Ti–O nearest across (its joined cell's furthest atom, of O, moved 0.76 Å)"], "bonding": "shortest distance across 1.88 Å (Ti–O, the film's atom first); contacts within 1.17 times their covalent radii and 0.7 Å of both atoms' shortest: Ti–O 8.4 per nm² at 1.88–2.32 Å, Al–O 0.6 per nm² at 2.00 Å, Ti–Si 3.9 per nm² at 2.51–2.90 Å, Al–Sr 1.9 per nm² at 3.17–3.36 Å, Ti–Sr 1.9 per nm² at 3.23–3.67 Å", "structure": {"cell_A": [[-0.082, 10.942, 0.0], [-14.203, 0.0, 0.0], [0.0, 0.0, 51.2]], "symbols": "O O Si O Sr Sr O O O Si O Si O O Sr Sr O O Si O Si O O O Sr Sr O O Si O O Si O O Sr Sr O O O Si O Si O O Sr Sr O O Si O Si O O O Sr Sr O O Si O O Si O O Sr Sr O O O Si O Si O O Sr Sr O O Si O Si O O O Sr Sr O O Si O O Si O O Sr Sr O O O Si O Si O O Sr Sr O O Si O Si O O O Sr Sr O Si O O O O Si O Sr Sr O O O Si O Si O O Sr Sr O O Si O Si O O O Sr Sr O O Si O O Si O O Sr Sr O O O Si O Si O O Sr Sr O O Si O Si O O O Sr Sr O O Si O O Si O O Sr Sr O O O Si O Si O O Sr Sr O O Si O Si O O O Sr Sr O O Si O O Si O O Sr Sr O O O Si O Si O O Sr Sr O O Si O Si O O O Sr Sr O Si O O Ti Ti Al Ti Ti Al Ti Ti Ti Ti Al Ti Ti Al Ti Ti Ti Ti Al Ti Ti Al Ti Ti Ti Ti Al Ti Ti Al Ti Ti Ti Ti Al Ti Ti Al Ti Ti Ti Ti Al Ti Ti Al Ti Ti Ti Ti Al Ti Ti Al Ti Ti Ti Ti Al Ti Ti Al Ti Ti Ti Ti Al Ti Ti Al Ti Ti Ti Ti Al Ti Ti Al Ti Ti Ti Ti Al Ti Ti Al Ti Ti Ti Ti Al Ti Ti Al Ti Ti Ti Ti Al Ti Ti Al Ti Ti Ti Ti Al Ti Ti Al Ti Ti Ti Ti Al Ti Ti Al Ti Ti Ti Ti Al Ti Ti Al Ti Ti Ti Ti Al Ti Ti Al Ti Ti Ti Ti Al Ti Ti Al Ti Ti", "substrate_atoms": 240, "positions_from_the_learned_potential_A": [[-4.24, 5.19, 6.62], [-3.96, 7.92, 7.52], [-3.71, 6.34, 7.55], [-2.04, 6.26, 7.79], [-1.71, 8.81, 8.15], [-5.35, 3.68, 8.1], [-6.59, 9.97, 8.39], [-0.29, 4.49, 8.76], [-4.38, 5.9, 9.07], [-1.09, 5.82, 9.05], [-6.32, 1.71, 9.29], [-6.74, 0.18, 9.44], [-0.4, 7.19, 9.55], [-1.32, 0.22, 9.67], [-5.26, 8.24, 9.74], [-1.59, 2.8, 10.07], [-2.1, 5.37, 10.31], [-3.01, 9.21, 10.33], [-3.75, 5.26, 10.46], [-4.05, 3.68, 10.39], [-2.35, 10.55, 10.91], [-6.17, 10.63, 10.9], [-3.04, 0.87, 11.47], [-4.14, 6.24, 11.64], [-5.16, 1.97, 11.82], [-1.71, 7.4, 11.95], [-1.32, 10.07, 12.13], [-0.55, 2.96, 12.17], [-6.76, 10.01, 12.34], [-6.38, 8.47, 12.41], [-0.61, 5.61, 13.2], [-0.23, 4.06, 13.27], [-6.35, 0.15, 13.48], [-5.67, 4.02, 13.49], [-5.28, 6.66, 13.7], [-1.75, 1.15, 13.8], [-2.85, 7.72, 14.09], [-3.9, 2.25, 14.21], [-0.87, 3.5, 14.71], [-4.66, 3.55, 14.73], [-2.89, 10.34, 15.14], [-3.23, 8.79, 15.2], [-3.96, 4.88, 15.27], [-4.89, 8.69, 15.39], [-1.73, 5.86, 15.67], [-5.24, 0.39, 15.67], [-5.68, 3.02, 15.95], [-6.6, 6.83, 16.06], [-0.23, 2.93, 16.14], [-0.58, 1.38, 16.2], [-5.91, 8.16, 16.61], [-2.6, 8.21, 16.63], [-6.67, 9.46, 17.13], [-0.62, 4.0, 17.25], [-1.71, 10.57, 17.54], [-5.28, 5.06, 17.64], [-4.89, 7.7, 17.85], [-4.14, 0.62, 17.86], [-3.23, 7.65, 18.07], [-2.85, 6.1, 18.14], [-4.18, 3.27, 18.9], [-3.8, 1.72, 18.97], [-2.9, 8.75, 19.17], [-2.14, 1.67, 19.19], [-1.75, 4.31, 19.39], [-5.4, 9.75, 19.49], [-6.41, 5.37, 19.78], [-0.45, 10.85, 19.9], [-4.44, 1.16, 20.4], [-1.12, 1.21, 20.43], [-6.45, 8.0, 20.84], [-6.8, 6.44, 20.9], [-0.43, 2.54, 20.97], [-1.35, 6.35, 21.09], [-5.3, 3.51, 21.37], [-1.79, 8.99, 21.37], [-2.14, 0.68, 21.64], [-3.07, 4.49, 21.76], [-3.8, 0.58, 21.84], [-4.23, 9.97, 21.9], [-2.37, 5.82, 22.3], [-6.16, 5.87, 22.33], [-3.13, 7.12, 22.83], [-4.19, 1.66, 22.95], [-5.28, 8.22, 23.24], [-1.75, 2.71, 23.34], [-1.36, 5.35, 23.54], [-0.68, 9.22, 23.56], [-6.8, 5.31, 23.76], [-6.42, 3.76, 23.84], [-0.67, 0.88, 24.62], [-0.33, 10.3, 24.68], [-6.44, 6.37, 24.89], [-5.79, 10.23, 24.86], [-5.24, 2.04, 25.1], [-1.89, 7.37, 25.15], [-2.77, 3.04, 25.61], [-4.02, 8.48, 25.68], [-0.85, 9.8, 26.23], [-4.81, 9.79, 26.11], [-3.0, 5.61, 26.69], [-3.1, 4.0, 26.83], [-4.04, 0.18, 26.64], [-4.61, 3.57, 27.3], [-1.78, 1.12, 27.04], [-5.32, 6.62, 27.03], [-5.86, 9.32, 27.34], [-6.66, 2.16, 27.72], [-0.12, 9.16, 27.58], [-0.52, 7.62, 27.54], [-5.9, 3.45, 28.35], [-2.15, 3.61, 28.14], [-6.55, 4.88, 28.22], [-0.27, 10.07, 28.89], [-1.71, 6.06, 28.85], [-5.5, 0.37, 28.82], [-5.43, 3.1, 29.92], [-2.41, 2.9, 29.65], [-3.18, 1.49, 29.26], [-0.82, 2.79, 30.22], [-11.34, 5.19, 6.62], [-11.06, 7.92, 7.52], [-10.81, 6.34, 7.55], [-9.14, 6.26, 7.79], [-8.81, 8.81, 8.15], [-12.45, 3.68, 8.1], [-13.69, 9.97, 8.39], [-7.39, 4.49, 8.76], [-11.48, 5.9, 9.07], [-8.19, 5.82, 9.05], [-13.43, 1.71, 9.29], [-13.84, 0.18, 9.44], [-7.5, 7.19, 9.55], [-8.42, 0.22, 9.67], [-12.36, 8.24, 9.74], [-8.7, 2.8, 10.07], [-9.2, 5.37, 10.31], [-10.11, 9.21, 10.33], [-10.86, 5.26, 10.46], [-11.15, 3.68, 10.39], [-9.45, 10.55, 10.91], [-13.27, 10.63, 10.9], [-10.14, 0.87, 11.47], [-11.24, 6.24, 11.64], [-12.26, 1.97, 11.82], [-8.81, 7.4, 11.95], [-8.43, 10.07, 12.13], [-7.65, 2.96, 12.17], [-13.86, 10.01, 12.34], [-13.49, 8.47, 12.41], [-7.71, 5.61, 13.2], [-7.33, 4.06, 13.27], [-13.45, 0.15, 13.48], [-12.77, 4.02, 13.49], [-12.38, 6.66, 13.7], [-8.85, 1.15, 13.8], [-9.95, 7.72, 14.09], [-11.0, 2.25, 14.21], [-7.97, 3.5, 14.71], [-11.76, 3.55, 14.73], [-9.99, 10.34, 15.14], [-10.33, 8.79, 15.2], [-11.06, 4.88, 15.27], [-11.99, 8.69, 15.39], [-8.83, 5.86, 15.67], [-12.34, 0.39, 15.67], [-12.78, 3.02, 15.95], [-13.7, 6.83, 16.06], [-7.33, 2.93, 16.14], [-7.68, 1.38, 16.2], [-13.01, 8.16, 16.61], [-9.7, 8.21, 16.63], [-13.77, 9.46, 17.13], [-7.72, 4.0, 17.25], [-8.81, 10.57, 17.54], [-12.38, 5.06, 17.64], [-11.99, 7.7, 17.85], [-11.24, 0.62, 17.86], [-10.34, 7.65, 18.07], [-9.95, 6.1, 18.14], [-11.28, 3.27, 18.9], [-10.9, 1.72, 18.97], [-10.0, 8.75, 19.17], [-9.24, 1.67, 19.19], [-8.85, 4.31, 19.39], [-12.5, 9.75, 19.49], [-13.52, 5.37, 19.78], [-7.55, 10.85, 19.9], [-11.54, 1.16, 20.4], [-8.22, 1.21, 20.43], [-13.56, 8.0, 20.84], [-13.9, 6.44, 20.9], [-7.53, 2.54, 20.97], [-8.46, 6.35, 21.09], [-12.4, 3.51, 21.37], [-8.89, 8.99, 21.37], [-9.25, 0.68, 21.64], [-10.17, 4.49, 21.76], [-10.9, 0.58, 21.84], [-11.33, 9.97, 21.9], [-9.48, 5.82, 22.3], [-13.27, 5.87, 22.33], [-10.23, 7.12, 22.83], [-11.29, 1.66, 22.95], [-12.38, 8.22, 23.24], [-8.85, 2.71, 23.34], [-8.46, 5.35, 23.54], [-7.79, 9.22, 23.56], [-13.91, 5.31, 23.76], [-13.52, 3.76, 23.84], [-7.66, 0.97, 24.58], [-7.43, 10.35, 24.63], [-13.59, 6.39, 24.9], [-12.87, 10.26, 24.85], [-12.47, 1.97, 25.04], [-8.96, 7.41, 25.03], [-10.07, 3.03, 25.49], [-11.07, 8.46, 25.46], [-8.11, 9.89, 26.11], [-11.78, 9.78, 25.99], [-10.16, 5.66, 26.43], [-10.5, 4.11, 26.57], [-10.96, 0.14, 26.53], [-12.14, 4.03, 26.81], [-8.81, 1.32, 26.93], [-12.46, 6.58, 26.99], [-12.68, 9.2, 27.28], [-13.82, 2.15, 27.34], [-7.52, 9.16, 27.46], [-7.77, 7.61, 27.29], [-13.07, 3.36, 28.03], [-9.86, 3.63, 28.03], [-13.67, 4.68, 28.78], [-8.03, 10.0, 28.72], [-8.62, 5.78, 28.39], [-11.77, 0.1, 28.89], [-12.02, 2.64, 29.12], [-10.38, 2.95, 29.5], [-9.71, 1.43, 29.29], [-9.85, 5.93, 30.36], [-1.93, 7.01, 44.58], [-1.95, 9.97, 44.58], [-13.78, 8.49, 43.84], [-13.76, 5.75, 43.61], [-1.94, 8.49, 42.29], [-1.88, 0.28, 42.1], [-13.77, 7.12, 41.24], [-13.79, 9.86, 41.24], [-1.96, 9.87, 39.62], [-1.93, 7.11, 39.62], [-13.76, 5.75, 38.75], [-13.78, 8.49, 38.64], [-1.88, 0.28, 37.18], [-1.94, 8.49, 37.07], [-13.78, 9.85, 36.2], [-13.77, 7.13, 36.19], [-1.92, 7.13, 34.59], [-1.96, 9.87, 34.64], [-13.77, 8.53, 33.71], [-13.77, 5.78, 33.51], [-1.92, 8.48, 32.24], [-1.88, 0.29, 32.16], [-13.74, 7.24, 31.32], [-14.15, 9.88, 30.88], [-1.89, 1.54, 44.58], [-1.91, 4.5, 44.58], [-13.74, 3.02, 43.84], [-13.72, 0.28, 43.61], [-1.9, 3.02, 42.29], [-1.92, 5.75, 42.1], [-13.72, 1.65, 41.24], [-13.75, 4.39, 41.24], [-1.91, 4.4, 39.62], [-1.89, 1.64, 39.62], [-13.72, 0.28, 38.75], [-13.74, 3.02, 38.64], [-1.92, 5.75, 37.18], [-1.9, 3.02, 37.07], [-13.74, 4.38, 36.2], [-13.73, 1.66, 36.19], [-1.89, 1.7, 34.58], [-1.93, 4.4, 34.61], [-13.75, 3.06, 33.68], [-13.73, 0.28, 33.58], [-1.92, 3.11, 32.13], [-1.9, 5.78, 32.04], [-13.77, 1.68, 31.29], [-13.74, 4.46, 30.9], [-6.67, 7.01, 44.58], [-6.69, 9.97, 44.58], [-4.31, 8.49, 43.84], [-4.29, 5.75, 43.61], [-6.68, 8.49, 42.29], [-6.62, 0.28, 42.1], [-4.3, 7.12, 41.24], [-4.32, 9.86, 41.24], [-6.69, 9.87, 39.62], [-6.66, 7.11, 39.62], [-4.29, 5.75, 38.75], [-4.31, 8.49, 38.64], [-6.61, 0.28, 37.18], [-6.68, 8.49, 37.07], [-4.32, 9.85, 36.2], [-4.3, 7.13, 36.19], [-6.68, 7.14, 34.57], [-6.66, 9.89, 34.61], [-4.3, 8.48, 33.75], [-4.28, 5.78, 33.54], [-6.64, 8.55, 32.19], [-6.55, 0.3, 32.01], [-4.29, 7.22, 31.25], [-4.18, 9.75, 31.38], [-6.62, 1.54, 44.58], [-6.65, 4.5, 44.58], [-4.27, 3.02, 43.84], [-4.25, 0.28, 43.61], [-6.64, 3.02, 42.29], [-6.66, 5.75, 42.1], [-4.26, 1.65, 41.24], [-4.28, 4.39, 41.24], [-6.65, 4.4, 39.62], [-6.62, 1.64, 39.62], [-4.25, 0.28, 38.75], [-4.27, 3.02, 38.64], [-6.66, 5.75, 37.18], [-6.64, 3.02, 37.07], [-4.28, 4.38, 36.2], [-4.26, 1.66, 36.19], [-6.64, 1.68, 34.51], [-6.65, 4.37, 34.52], [-4.29, 3.04, 33.66], [-4.23, 0.27, 33.58], [-6.6, 3.03, 31.87], [-6.69, 5.8, 32.0], [-4.13, 1.74, 31.18], [-4.27, 4.38, 31.16], [-11.4, 7.01, 44.58], [-11.42, 9.97, 44.58], [-9.04, 8.49, 43.84], [-9.02, 5.75, 43.61], [-11.41, 8.49, 42.29], [-11.35, 0.28, 42.1], [-9.03, 7.12, 41.24], [-9.06, 9.86, 41.24], [-11.42, 9.87, 39.62], [-11.4, 7.11, 39.62], [-9.02, 5.75, 38.75], [-9.04, 8.49, 38.64], [-11.35, 0.28, 37.18], [-11.41, 8.49, 37.07], [-9.05, 9.85, 36.2], [-9.04, 7.13, 36.19], [-11.41, 7.18, 34.49], [-11.42, 9.88, 34.64], [-9.04, 8.55, 33.75], [-9.02, 5.79, 33.65], [-11.45, 8.66, 32.15], [-11.42, 0.33, 32.08], [-9.09, 7.26, 31.42], [-8.64, 9.81, 30.67], [-11.36, 1.54, 44.58], [-11.38, 4.5, 44.58], [-9.0, 3.02, 43.84], [-8.98, 0.28, 43.61], [-11.37, 3.02, 42.29], [-11.39, 5.75, 42.1], [-8.99, 1.65, 41.24], [-9.02, 4.39, 41.24], [-11.38, 4.4, 39.62], [-11.36, 1.64, 39.62], [-8.98, 0.28, 38.75], [-9.0, 3.02, 38.64], [-11.39, 5.75, 37.18], [-11.37, 3.02, 37.07], [-9.01, 4.38, 36.2], [-9.0, 1.66, 36.19], [-11.38, 1.69, 34.56], [-11.36, 4.41, 34.55], [-8.98, 2.98, 33.68], [-8.98, 0.21, 33.45], [-11.42, 3.06, 32.16], [-11.45, 5.84, 31.92], [-9.01, 1.59, 31.14], [-9.17, 4.39, 31.37]], "relaxed_positions_A": [[-4.24, 5.19, 6.62], [-3.96, 7.92, 7.52], [-3.71, 6.34, 7.55], [-2.04, 6.26, 7.79], [-1.71, 8.81, 8.15], [-5.35, 3.68, 8.1], [-6.59, 9.97, 8.39], [-0.29, 4.49, 8.76], [-4.38, 5.9, 9.07], [-1.09, 5.82, 9.05], [-6.32, 1.71, 9.29], [-6.74, 0.18, 9.44], [-0.4, 7.19, 9.55], [-1.32, 0.22, 9.67], [-5.26, 8.24, 9.74], [-1.59, 2.8, 10.07], [-2.1, 5.37, 10.31], [-3.01, 9.21, 10.33], [-3.75, 5.26, 10.46], [-4.05, 3.68, 10.39], [-2.35, 10.55, 10.91], [-6.17, 10.63, 10.9], [-3.04, 0.87, 11.47], [-4.14, 6.24, 11.64], [-5.16, 1.97, 11.82], [-1.71, 7.4, 11.95], [-1.32, 10.07, 12.13], [-0.55, 2.96, 12.17], [-6.76, 10.01, 12.34], [-6.38, 8.47, 12.41], [-0.61, 5.61, 13.2], [-0.23, 4.06, 13.27], [-6.35, 0.15, 13.48], [-5.67, 4.02, 13.49], [-5.28, 6.66, 13.7], [-1.75, 1.15, 13.8], [-2.85, 7.72, 14.09], [-3.9, 2.25, 14.21], [-0.87, 3.5, 14.71], [-4.66, 3.55, 14.73], [-2.89, 10.34, 15.14], [-3.23, 8.79, 15.2], [-3.96, 4.88, 15.27], [-4.89, 8.69, 15.39], [-1.73, 5.86, 15.67], [-5.24, 0.39, 15.67], [-5.68, 3.02, 15.95], [-6.6, 6.83, 16.06], [-0.23, 2.93, 16.14], [-0.58, 1.38, 16.2], [-5.91, 8.16, 16.61], [-2.6, 8.21, 16.63], [-6.67, 9.46, 17.13], [-0.62, 4.0, 17.25], [-1.71, 10.57, 17.54], [-5.28, 5.06, 17.64], [-4.89, 7.7, 17.85], [-4.14, 0.62, 17.86], [-3.23, 7.65, 18.07], [-2.85, 6.1, 18.14], [-4.18, 3.27, 18.9], [-3.8, 1.72, 18.97], [-2.9, 8.75, 19.17], [-2.14, 1.67, 19.19], [-1.75, 4.31, 19.39], [-5.4, 9.75, 19.49], [-6.41, 5.37, 19.78], [-0.45, 10.85, 19.9], [-4.44, 1.16, 20.4], [-1.12, 1.21, 20.43], [-6.45, 8.0, 20.84], [-6.8, 6.44, 20.9], [-0.43, 2.54, 20.97], [-1.35, 6.35, 21.09], [-5.3, 3.51, 21.37], [-1.79, 8.99, 21.37], [-2.14, 0.68, 21.64], [-3.07, 4.49, 21.76], [-3.8, 0.58, 21.84], [-4.23, 9.97, 21.9], [-2.37, 5.82, 22.3], [-6.16, 5.87, 22.33], [-3.13, 7.12, 22.83], [-4.19, 1.66, 22.95], [-5.28, 8.22, 23.24], [-1.75, 2.71, 23.34], [-1.36, 5.35, 23.54], [-0.68, 9.22, 23.56], [-6.8, 5.31, 23.76], [-6.42, 3.76, 23.84], [-0.67, 0.9, 24.55], [-0.33, 10.32, 24.66], [-6.43, 6.39, 24.86], [-5.78, 10.25, 24.84], [-5.22, 2.04, 25.18], [-1.87, 7.39, 25.2], [-2.76, 3.03, 25.6], [-4.04, 8.46, 25.61], [-0.86, 9.82, 26.19], [-4.8, 9.77, 26.09], [-2.94, 5.62, 26.62], [-3.07, 4.03, 26.82], [-4.01, 0.16, 26.6], [-4.6, 3.67, 27.26], [-1.78, 1.1, 27.09], [-5.33, 6.59, 27.08], [-5.86, 9.33, 27.3], [-6.56, 2.11, 27.6], [-0.13, 9.18, 27.55], [-0.52, 7.64, 27.5], [-5.91, 3.44, 28.28], [-2.15, 3.65, 28.15], [-6.67, 4.81, 28.08], [-0.32, 10.14, 28.82], [-1.75, 6.11, 28.84], [-5.44, 0.36, 28.79], [-5.45, 3.12, 29.86], [-2.39, 2.91, 29.67], [-3.17, 1.52, 29.22], [-0.77, 2.82, 30.21], [-11.34, 5.19, 6.62], [-11.06, 7.92, 7.52], [-10.81, 6.34, 7.55], [-9.14, 6.26, 7.79], [-8.81, 8.81, 8.15], [-12.45, 3.68, 8.1], [-13.69, 9.97, 8.39], [-7.39, 4.49, 8.76], [-11.48, 5.9, 9.07], [-8.19, 5.82, 9.05], [-13.43, 1.71, 9.29], [-13.84, 0.18, 9.44], [-7.5, 7.19, 9.55], [-8.42, 0.22, 9.67], [-12.36, 8.24, 9.74], [-8.7, 2.8, 10.07], [-9.2, 5.37, 10.31], [-10.11, 9.21, 10.33], [-10.86, 5.26, 10.46], [-11.15, 3.68, 10.39], [-9.45, 10.55, 10.91], [-13.27, 10.63, 10.9], [-10.14, 0.87, 11.47], [-11.24, 6.24, 11.64], [-12.26, 1.97, 11.82], [-8.81, 7.4, 11.95], [-8.43, 10.07, 12.13], [-7.65, 2.96, 12.17], [-13.86, 10.01, 12.34], [-13.49, 8.47, 12.41], [-7.71, 5.61, 13.2], [-7.33, 4.06, 13.27], [-13.45, 0.15, 13.48], [-12.77, 4.02, 13.49], [-12.38, 6.66, 13.7], [-8.85, 1.15, 13.8], [-9.95, 7.72, 14.09], [-11.0, 2.25, 14.21], [-7.97, 3.5, 14.71], [-11.76, 3.55, 14.73], [-9.99, 10.34, 15.14], [-10.33, 8.79, 15.2], [-11.06, 4.88, 15.27], [-11.99, 8.69, 15.39], [-8.83, 5.86, 15.67], [-12.34, 0.39, 15.67], [-12.78, 3.02, 15.95], [-13.7, 6.83, 16.06], [-7.33, 2.93, 16.14], [-7.68, 1.38, 16.2], [-13.01, 8.16, 16.61], [-9.7, 8.21, 16.63], [-13.77, 9.46, 17.13], [-7.72, 4.0, 17.25], [-8.81, 10.57, 17.54], [-12.38, 5.06, 17.64], [-11.99, 7.7, 17.85], [-11.24, 0.62, 17.86], [-10.34, 7.65, 18.07], [-9.95, 6.1, 18.14], [-11.28, 3.27, 18.9], [-10.9, 1.72, 18.97], [-10.0, 8.75, 19.17], [-9.24, 1.67, 19.19], [-8.85, 4.31, 19.39], [-12.5, 9.75, 19.49], [-13.52, 5.37, 19.78], [-7.55, 10.85, 19.9], [-11.54, 1.16, 20.4], [-8.22, 1.21, 20.43], [-13.56, 8.0, 20.84], [-13.9, 6.44, 20.9], [-7.53, 2.54, 20.97], [-8.46, 6.35, 21.09], [-12.4, 3.51, 21.37], [-8.89, 8.99, 21.37], [-9.25, 0.68, 21.64], [-10.17, 4.49, 21.76], [-10.9, 0.58, 21.84], [-11.33, 9.97, 21.9], [-9.48, 5.82, 22.3], [-13.27, 5.87, 22.33], [-10.23, 7.12, 22.83], [-11.29, 1.66, 22.95], [-12.38, 8.22, 23.24], [-8.85, 2.71, 23.34], [-8.46, 5.35, 23.54], [-7.79, 9.22, 23.56], [-13.91, 5.31, 23.76], [-13.52, 3.76, 23.84], [-7.68, 0.97, 24.54], [-7.43, 10.36, 24.64], [-13.57, 6.4, 24.88], [-12.86, 10.29, 24.81], [-12.47, 1.98, 25.08], [-8.95, 7.42, 25.07], [-10.04, 3.07, 25.44], [-11.06, 8.5, 25.41], [-8.1, 9.89, 26.1], [-11.77, 9.8, 25.96], [-10.13, 5.7, 26.41], [-10.48, 4.14, 26.53], [-10.95, 0.16, 26.5], [-12.12, 4.07, 26.73], [-8.8, 1.35, 26.95], [-12.45, 6.6, 27.05], [-12.7, 9.23, 27.23], [-13.89, 2.26, 27.21], [-7.51, 9.15, 27.47], [-7.79, 7.61, 27.3], [-13.07, 3.39, 27.95], [-9.85, 3.64, 27.98], [-13.64, 4.7, 28.72], [-8.02, 10.02, 28.72], [-8.66, 5.8, 28.49], [-11.66, -0.02, 28.93], [-12.01, 2.58, 28.93], [-10.42, 2.96, 29.46], [-9.7, 1.43, 29.26], [-10.0, 5.92, 30.42], [-1.94, 7.01, 44.55], [-1.97, 9.96, 44.55], [-13.79, 8.48, 43.81], [-13.77, 5.75, 43.59], [-1.96, 8.48, 42.26], [-1.9, 0.28, 42.07], [-13.78, 7.11, 41.21], [-13.81, 9.86, 41.21], [-1.97, 9.86, 39.59], [-1.94, 7.11, 39.59], [-13.77, 5.75, 38.72], [-13.79, 8.48, 38.61], [-1.89, 0.28, 37.15], [-1.96, 8.48, 37.04], [-13.8, 9.84, 36.17], [-13.78, 7.13, 36.17], [-1.91, 7.14, 34.54], [-1.97, 9.86, 34.58], [-13.77, 8.52, 33.68], [-13.77, 5.73, 33.47], [-1.93, 8.5, 32.2], [-1.91, 0.32, 32.1], [-13.77, 7.26, 31.29], [-14.25, 9.95, 30.83], [-1.9, 1.53, 44.55], [-1.93, 4.49, 44.55], [-13.75, 3.01, 43.81], [-13.73, 0.28, 43.59], [-1.91, 3.01, 42.26], [-1.94, 5.75, 42.07], [-13.74, 1.64, 41.21], [-13.77, 4.38, 41.21], [-1.93, 4.39, 39.59], [-1.9, 1.64, 39.59], [-13.73, 0.28, 38.72], [-13.75, 3.01, 38.61], [-1.93, 5.75, 37.15], [-1.91, 3.01, 37.04], [-13.76, 4.37, 36.17], [-13.74, 1.66, 36.17], [-1.91, 1.69, 34.56], [-1.92, 4.41, 34.57], [-13.76, 3.02, 33.67], [-13.75, 0.26, 33.54], [-1.91, 3.1, 32.12], [-1.89, 5.8, 31.99], [-13.72, 1.61, 31.19], [-13.69, 4.49, 30.85], [-6.68, 7.01, 44.55], [-6.7, 9.96, 44.55], [-4.32, 8.48, 43.81], [-4.3, 5.75, 43.59], [-6.69, 8.48, 42.26], [-6.63, 0.28, 42.07], [-4.31, 7.11, 41.21], [-4.34, 9.86, 41.21], [-6.7, 9.86, 39.59], [-6.68, 7.11, 39.59], [-4.3, 5.75, 38.72], [-4.32, 8.48, 38.61], [-6.63, 0.28, 37.15], [-6.69, 8.48, 37.04], [-4.33, 9.84, 36.17], [-4.32, 7.13, 36.17], [-6.67, 7.15, 34.53], [-6.67, 9.87, 34.56], [-4.31, 8.49, 33.71], [-4.29, 5.79, 33.5], [-6.64, 8.53, 32.17], [-6.55, 0.32, 31.96], [-4.31, 7.21, 31.22], [-4.18, 9.75, 31.3], [-6.64, 1.53, 44.55], [-6.66, 4.49, 44.55], [-4.28, 3.01, 43.81], [-4.26, 0.28, 43.59], [-6.65, 3.01, 42.26], [-6.67, 5.75, 42.07], [-4.27, 1.64, 41.21], [-4.3, 4.38, 41.21], [-6.66, 4.39, 39.59], [-6.64, 1.64, 39.59], [-4.26, 0.28, 38.72], [-4.28, 3.01, 38.61], [-6.67, 5.75, 37.15], [-6.65, 3.01, 37.04], [-4.29, 4.37, 36.17], [-4.27, 1.66, 36.17], [-6.64, 1.67, 34.49], [-6.64, 4.37, 34.5], [-4.3, 3.05, 33.64], [-4.23, 0.27, 33.55], [-6.63, 3.06, 31.83], [-6.71, 5.79, 31.92], [-4.12, 1.77, 31.19], [-4.29, 4.41, 31.18], [-11.41, 7.01, 44.55], [-11.44, 9.96, 44.55], [-9.06, 8.48, 43.81], [-9.04, 5.75, 43.59], [-11.42, 8.48, 42.26], [-11.36, 0.28, 42.07], [-9.04, 7.11, 41.21], [-9.07, 9.86, 41.21], [-11.44, 9.86, 39.59], [-11.41, 7.11, 39.59], [-9.04, 5.75, 38.72], [-9.06, 8.48, 38.61], [-11.36, 0.28, 37.15], [-11.42, 8.48, 37.04], [-9.06, 9.84, 36.17], [-9.05, 7.13, 36.17], [-11.42, 7.15, 34.44], [-11.43, 9.85, 34.61], [-9.05, 8.53, 33.72], [-9.0, 5.76, 33.65], [-11.45, 8.65, 32.11], [-11.41, 0.33, 32.07], [-9.07, 7.22, 31.41], [-8.61, 9.84, 30.69], [-11.37, 1.53, 44.55], [-11.4, 4.49, 44.55], [-9.02, 3.01, 43.81], [-9.0, 0.28, 43.59], [-11.38, 3.01, 42.26], [-11.41, 5.75, 42.07], [-9.0, 1.64, 41.21], [-9.03, 4.38, 41.21], [-11.4, 4.39, 39.59], [-11.37, 1.64, 39.59], [-8.99, 0.28, 38.72], [-9.02, 3.01, 38.61], [-11.4, 5.75, 37.15], [-11.38, 3.01, 37.04], [-9.02, 4.37, 36.17], [-9.01, 1.66, 36.17], [-11.39, 1.67, 34.55], [-11.37, 4.4, 34.52], [-9.0, 2.97, 33.67], [-8.96, 0.2, 33.43], [-11.46, 3.03, 32.17], [-11.47, 5.84, 31.78], [-9.05, 1.63, 31.14], [-9.2, 4.35, 31.39]], "largest_force_eV_per_A": 0.076}, "notes_on_the_results": {"warnings": ["SrSiO₃'s bare levels, and so the dipole, are those of its partly filled plane, and may be far from a real surface's. So may the line-up, where the crystals hardly bond.", "The joined cell has rearranged, moving an atom of O in SrSiO₃ by 2.5 Å, and another search could end elsewhere.", "The crystals have begun to react or mix, and the values include that. These atoms have lost at least half of their shortest bonds to their own crystal, and are bonded to the other: 2 O of SrSiO₃ (from Si to Ti)."]}, "run_times": ["structure search with the learned potential PET-MAD and D3 (384 atoms): 1,676 s on 16 vCPUs (AMD EPYC).", "r²SCAN+rVV10 potentials and edges of a bulk crystal in our DFT code (30 atoms): 16 s on 16 vCPUs (AMD EPYC).", "HSE06 band edges of a bulk crystal in our DFT code (30 atoms): 9 s on 60 vCPUs (AMD EPYC).", "r²SCAN+rVV10 relaxation of a slab in our DFT code, 2 runs (384 atoms): 901 to 2,183 s each on 60 vCPUs (Intel Xeon).", "r²SCAN+rVV10 single point of a slab in our DFT code, 2 runs (384 atoms): 515 to 713 s each on 60 vCPUs (Intel Xeon).", "r²SCAN+rVV10 relaxation of a slab in our DFT code, 3 runs (144 to 240 atoms): 414 to 434 s each on 16 vCPUs (Intel Xeon).", "r²SCAN+rVV10 single point of a slab in our DFT code, 3 runs (144 to 240 atoms): 267 to 484 s each on 16 vCPUs (Intel Xeon)."]}